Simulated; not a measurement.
{"series": "Pairs of B on a site of Be with a defect on a site of Be in wurtzite BeO, at the charge -1", "what_changes": "the partner", "about": "These values are gathered from the members' own records, and the series may have further members that aren't given here. A pair of members is compared in the methods that have both. The methods disagree on it if two put it in opposite orders, each by more than any stated margin, and it's otherwise too close to tell if one is within that margin. Signs are counted likewise. A percentage is null where the mean size is within the margin. Agreement between methods doesn't show that they're right.", "quantities": [{"quantity": "the relaxation volume with the Fermi level tied to the valence band's edge, in Å³", "methods_and_checks": ["Plane-wave PAW DFT, from supercells' stresses, with each method on its own lattice. Against measurements, and as a share of their mean size, HSE06 missed the volumes of 12 dopants in Si, Ge, GaAs and diamond by 20% on average, the pressure shifts of 16 levels in Si, Ge, GaAs and InP by 19%, and the traceless dipoles of 6 defects in Si and diamond by 26%, with every clear sign right. Most of those levels' shifts are largely the band's own. No other host was checked, and so no oxide or nitride."], "members": [{"member": "B on a site of Be", "HSE06": 8.2, "DD-r²SCAN": 8.1, "r²SCAN": 8.3}, {"member": "a vacancy of Be", "HSE06": 1.0, "DD-r²SCAN": 0.8, "r²SCAN": 0.7}], "agreement": {"margin": 0.7, "all methods": {"on_each_member's_sign": {"agree": 1, "disagree": 0, "too_close_to_tell": 1}, "on_each_pair's_order": {"agree": 1, "disagree": 0}}, "DD-r²SCAN against HSE06": {"on_each_member's_sign": {"agree": 2, "disagree": 0}, "on_each_pair's_order": {"agree": 1, "disagree": 0}, "mean_difference": -0.15, "mean_absolute_difference_as_percent_of_the_mean_size": 3.3, "mean_absolute_difference_in_changes_between_members_as_percent_of_their_mean_size": 1.4}, "r²SCAN against HSE06": {"on_each_member's_sign": {"agree": 1, "disagree": 0, "too_close_to_tell": 1}, "on_each_pair's_order": {"agree": 1, "disagree": 0}, "mean_difference": -0.1, "mean_absolute_difference_as_percent_of_the_mean_size": 4.3, "mean_absolute_difference_in_changes_between_members_as_percent_of_their_mean_size": 5.6}}}]}